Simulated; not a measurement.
{"material": "F-43m ScAuSn(110) on Fd-3m La₂Hf₂O₇(110)", "family": "junctions of semiconductors and insulators", "design": {"substrate": "La2Hf2O7", "film": "ScAuSn", "fit": 1}, "method": "One abrupt interface between two stoichiometric slabs in vacuum, at 0 K, with the film strained to the substrate. Indices are on the axes of each space group's standard setting. Each crystal was relaxed beforehand in r²SCAN+rVV10 in VASP. The learned potential PET-MAD ranked its faces and endings, and with D3 chose the arrangement, and but for magnetic metals and some other magnets set the film's thinning and inner displacements and each slab's far face, which DFT holds as they are. r²SCAN+rVV10 in our DFT code (PAW, 480 eV, dipole correction) relaxed up to 6 Å on each side of the interface, and the same atoms of each slab alone, for up to three pairs of endings. The values are those of the pair with the highest work of separation less the cost of its two cuts, which is the potential's less what the bare slabs gain in DFT. Band edges are those of the unstrained bulk crystals in HSE06, plus any spin–orbit shift from r²SCAN in VASP, lined up by the atoms' potentials in each slab's middle, and followed to the interface along any field there.", "check_against_measurements": {"summary": "The valence offsets were compared with published measurements on 103 pairs, whatever face was measured, and the conduction offsets on 40, many of them derived from measured gaps. They were 0.91 and 0.93 eV off (root mean square). Half of the valence offsets were within 0.38 eV, but 19 missed by over 1 eV, and the worst by 3.9 eV. Sorted afterwards, those with a face that is said to be made neutral by a partly filled plane, or with a warning of a field, did no better than predicting no change, and those with a gap of over 6 eV were about 1.2 eV off. The work and the dipole are unchecked. About a fifth of the library was added after this comparison: most of its magnets, ordered alloys and semimetals, every crystal of over 24 atoms, and those with Pr, Nd or a noble gas.", "properties": {"valence offset": {"bar": "missed, with a mean error in a change of 0.92 eV, against a bar of 0.35 and 1.76 for predicting no change", "least_change_taken_as_resolved": "0.95 eV"}, "conduction offset": {"bar": "missed, with a mean error in a change of 0.70 eV, against a bar of 0.35 and 1.42 for predicting no change", "least_change_taken_as_resolved": "0.95 eV"}}}, "known_limit": "Our DFT code often warns that a k-mesh, which is shifted off Γ, lacks the crystal's symmetry. For 107 bulk crystals with that warning, the HSE06 gaps were within 0.1 eV of VASP's. Its effect on the slabs is untested.", "warnings": ["Nothing tests how far the two crystals would react in time, or whether this interface could be grown. Other faces, endings or oxygen contents can give very different values."], "caution": "Some of these results are doubtful; see the notes after them.", "substrate": {"formula": "La2Hf2O7", "space_group": "Fd-3m", "lattice_lengths_A": [10.736, 10.736, 10.736], "face": "(110)", "cells_in_the_ending": 1, "outer_planes_before_relaxing": "O₂, LaHf at 0.3 Å, O₂ at 0.7 Å, La₂Hf₂O₆ at 2.2 Å (the cut goes through a plane of O₄, and leaves it partly filled, with O₂)", "on_the_relaxed_bare_face": "each element's outermost atom lies at a depth of 0.0 Å for O, 0.2 Å for La and 0.3 Å for Hf", "hse06_gap_eV": 5.9, "r2scan_rvv10_gap_without_spin_orbit_coupling_eV": 4.76, "spin_orbit_coupling_included": true, "bare_ionisation_energy_eV": 6.66, "bare_electron_affinity_eV": 0.76}, "film": {"formula": "ScAuSn", "space_group": "F-43m", "lattice_lengths_A": [6.45, 6.45, 6.45], "face": "(110)", "cells_in_the_ending": 1, "outer_planes_before_relaxing": "ScAuSn, ScAuSn at 2.3 Å", "on_the_relaxed_bare_face": "each element's outermost atom lies at a depth of 0.0 Å for Sn, 0.4 Å for Au and 0.4 Å for Sc", "note": "The lattice lengths are the unstrained crystal's, and the bare levels the strained film's.", "hse06_gap_eV": 0.16, "r2scan_rvv10_gap_without_spin_orbit_coupling_eV": 0.22, "spin_orbit_coupling_included": true, "bare_ionisation_energy_eV": 4.13, "bare_electron_affinity_eV": 3.98}, "fit": "3 cells of ScAuSn(110) on 1 of La₂Hf₂O₇(110), with [1-1-2] along [1-10], in 81.5 Å² and 200 atoms; the film is strained by −3.9% and −3.9% in the plane and +3.2% along its normal", "values": {"valence_offset_eV": 3.88, "conduction_offset_eV": -1.87, "work_of_separation_J_per_m2": 0.94, "shortest_distance_across_A": 1.96, "interface_dipole_eV": 1.35, "alignment": "straddling (type I), with the lower conduction edge in ScAuSn and the higher valence edge in ScAuSn"}, "standard_errors": {}, "definitions": {"valence_offset_eV": "The film's valence edge less the substrate's.", "conduction_offset_eV": "The film's conduction edge less the substrate's.", "work_of_separation_J_per_m2": "The energy to part the interface into two relaxed slabs, with the film still strained.", "shortest_distance_across_A": "The shortest distance between an atom of the substrate and one of the film.", "interface_dipole_eV": "How far joining raises the film's levels against the substrate's, from where a common vacuum level puts them."}, "search": ["the learned potential PET-MAD, with D3's dispersion, relaxed 32 placings, and has a work of separation of 0.91 J/m² for this one", "La₂Hf₂O₇ ends, before relaxing and in one cell of its face, in O₂, LaHf at 0.3 Å, O₂ at 0.7 Å, La₂Hf₂O₆ at 2.2 Å (the cut goes through a plane of O₄, and leaves it partly filled, with O₂)", "ScAuSn ends, before relaxing and in one cell of its face, in ScAuSn, ScAuSn at 2.3 Å"], "other_endings": [], "bonding": "shortest distance across 1.96 Å (Sc–O, the film's atom first); contacts within 1.17 times their covalent radii and 0.7 Å of both atoms' shortest: Sc–O 2.5 per nm² at 1.96–2.03 Å, Au–Hf 1.2 per nm² at 2.94 Å, Sn–La 1.2 per nm² at 3.11 Å", "structure": {"cell_A": [[7.592, 0.0, 0.0], [0.0, 10.736, 0.0], [0.0, 0.0, 57.6]], "symbols": "O O La Hf O O La La Hf Hf O O O O O O O O O O La La Hf Hf O O O O La La Hf Hf O O O O O O O O O O La La Hf Hf O O O O La La Hf Hf O O O O O O O O O O La La Hf Hf O O O O La La Hf Hf O O O O O O O O O O La La Hf Hf O O O O La La Hf Hf O O O O O O O O La Hf O O Sc Au Sn Sc Au Sn Sc Au Sn Sc Au Sn Sc Au Sn Sc Au Sn Sc Au Sn Sc Au Sn Sc Au Sn Sc Au Sn Sc Au Sn Sc Au Sn Sc Au Sn Sc Au Sn Sc Au Sn Sc Au Sn Sc Au Sn Sc Au Sn Sc Au Sn Sc Au Sn Sc Au Sn Sc Au Sn Sc Au Sn Sc Au Sn Sc Au Sn Sc Au Sn Sc Au Sn Sc Au Sn Sc Au Sn Sc Au Sn", "substrate_atoms": 110, "positions_from_the_learned_potential_A": [[5.9, 8.11, 7.26], [1.69, 8.11, 7.26], [3.79, 9.57, 7.47], [7.59, 9.23, 7.6], [1.48, 0.01, 7.82], [6.12, 0.01, 7.82], [1.92, 6.7, 9.23], [5.67, 6.7, 9.23], [1.8, 1.2, 9.42], [5.79, 1.2, 9.42], [3.79, 8.3, 9.29], [0.0, 5.51, 9.37], [0.0, 2.12, 9.35], [3.8, 0.72, 9.1], [0.0, 8.55, 9.41], [3.8, 5.18, 9.34], [1.58, 10.7, 10.92], [2.26, 2.7, 10.78], [5.34, 2.7, 10.78], [6.01, 10.7, 10.92], [7.59, 4.04, 11.08], [3.8, 9.26, 11.33], [7.59, 9.32, 11.31], [3.79, 4.1, 11.11], [6.01, 8.07, 11.6], [5.35, 5.36, 11.61], [2.24, 5.36, 11.61], [1.58, 8.07, 11.6], [5.69, 1.34, 13.13], [1.9, 1.34, 13.13], [5.69, 6.71, 13.13], [1.9, 6.71, 13.13], [7.59, 2.68, 13.13], [3.8, 10.74, 13.13], [3.8, 7.57, 13.13], [0.0, 5.85, 13.13], [3.8, 3.16, 13.13], [0.0, 10.26, 13.13], [5.35, 5.37, 14.69], [6.03, 8.05, 14.69], [1.56, 8.05, 14.69], [2.24, 5.37, 14.69], [3.8, 9.39, 15.03], [0.0, 4.03, 15.03], [3.8, 4.03, 15.03], [0.0, 9.39, 15.03], [2.24, 2.68, 15.37], [1.56, 10.74, 15.37], [6.03, 10.74, 15.37], [5.35, 2.68, 15.37], [1.9, 6.71, 16.93], [5.69, 6.71, 16.93], [1.9, 1.34, 16.93], [5.69, 1.34, 16.93], [3.8, 8.05, 16.93], [0.0, 5.37, 16.93], [0.0, 2.2, 16.93], [3.8, 0.48, 16.93], [0.0, 8.53, 16.93], [3.8, 4.89, 16.93], [1.56, 0.0, 18.48], [2.24, 2.68, 18.48], [5.35, 2.68, 18.48], [6.03, 0.0, 18.48], [0.0, 4.03, 18.82], [3.8, 9.39, 18.82], [0.0, 9.39, 18.82], [3.8, 4.03, 18.82], [6.03, 8.05, 19.16], [5.35, 5.37, 19.16], [2.24, 5.37, 19.16], [1.56, 8.05, 19.16], [5.65, 1.43, 20.71], [1.91, 1.4, 20.68], [5.71, 6.67, 20.71], [1.88, 6.68, 20.7], [7.59, 2.71, 20.75], [3.78, 0.01, 20.73], [3.79, 7.54, 20.7], [0.0, 5.83, 20.71], [3.78, 3.19, 20.75], [0.09, 10.3, 20.75], [5.36, 5.4, 22.31], [6.06, 8.17, 22.03], [1.58, 8.07, 22.27], [2.25, 5.38, 22.26], [3.9, 9.16, 22.48], [7.58, 4.1, 22.75], [3.81, 4.12, 22.76], [7.59, 9.34, 22.59], [2.23, 2.72, 23.06], [1.54, 10.67, 23.23], [5.96, 0.01, 22.91], [5.37, 2.74, 22.96], [1.97, 6.72, 24.51], [5.68, 6.46, 24.99], [1.79, 1.38, 24.5], [5.78, 1.3, 24.38], [4.1, 8.09, 24.47], [0.06, 5.47, 24.52], [7.56, 2.25, 24.52], [3.79, 1.0, 24.88], [7.37, 8.42, 24.45], [3.79, 5.04, 24.58], [1.34, 0.42, 26.39], [6.19, 10.7, 25.81], [3.9, 9.69, 26.2], [0.07, 9.34, 26.21], [5.97, 8.19, 26.82], [1.91, 8.51, 25.98], [4.95, 0.74, 49.96], [5.03, 8.74, 50.02], [2.55, 2.44, 50.34], [1.09, 0.79, 47.71], [3.62, 1.68, 47.71], [3.68, 9.7, 47.7], [4.89, 0.79, 45.35], [4.92, 8.82, 45.35], [2.43, 2.53, 45.35], [3.62, 4.37, 43.0], [3.66, 1.66, 43.0], [3.69, 9.69, 43.0], [4.89, 0.79, 40.65], [7.45, 1.66, 40.64], [2.43, 2.53, 40.64], [1.09, 0.79, 38.29], [3.66, 1.66, 38.29], [6.22, 2.53, 38.29], [4.89, 0.79, 35.94], [4.92, 8.82, 35.94], [2.43, 2.53, 35.94], [1.09, 0.79, 33.59], [3.66, 1.66, 33.59], [3.69, 9.69, 33.59], [4.91, 0.84, 31.24], [4.94, 8.8, 31.35], [2.4, 2.52, 31.18], [1.18, 0.87, 28.34], [3.77, 1.68, 28.88], [3.52, 9.73, 29.27], [7.48, 4.32, 49.96], [7.56, 1.58, 50.02], [5.08, 6.01, 50.34], [3.62, 4.37, 47.71], [6.16, 5.26, 47.71], [6.21, 2.54, 47.7], [7.42, 4.37, 45.35], [7.45, 1.66, 45.35], [4.96, 6.11, 45.35], [6.16, 7.95, 43.0], [6.19, 5.24, 43.0], [6.22, 2.53, 43.0], [7.42, 4.37, 40.65], [2.39, 5.24, 40.64], [4.96, 6.11, 40.64], [3.62, 4.37, 38.29], [6.19, 5.24, 38.29], [1.16, 6.11, 38.29], [7.42, 4.37, 35.94], [7.45, 1.66, 35.94], [4.96, 6.11, 35.94], [3.62, 4.37, 33.59], [6.19, 5.24, 33.59], [6.22, 2.53, 33.59], [7.42, 4.39, 31.16], [7.45, 1.7, 31.17], [4.95, 6.1, 31.22], [3.66, 4.39, 28.89], [6.25, 5.23, 28.82], [6.32, 2.52, 28.63], [2.42, 7.9, 49.96], [2.5, 5.16, 50.02], [0.02, 9.59, 50.34], [6.15, 7.95, 47.71], [1.09, 8.84, 47.71], [1.14, 6.12, 47.7], [2.36, 7.95, 45.35], [2.39, 5.24, 45.35], [7.49, 9.69, 45.35], [1.09, 0.79, 43.0], [1.13, 8.82, 43.0], [1.16, 6.11, 43.0], [2.36, 7.95, 40.65], [4.92, 8.82, 40.64], [7.49, 9.69, 40.64], [6.16, 7.95, 38.29], [1.13, 8.82, 38.29], [3.69, 9.69, 38.29], [2.36, 7.95, 35.94], [2.39, 5.24, 35.94], [7.49, 9.69, 35.94], [6.16, 7.95, 33.59], [1.13, 8.82, 33.59], [1.16, 6.11, 33.59], [2.3, 7.9, 31.27], [2.37, 5.24, 31.2], [7.45, 9.76, 31.27], [6.04, 7.95, 28.75], [0.95, 8.88, 28.97], [1.25, 6.13, 28.57]], "relaxed_positions_A": [[5.9, 8.11, 7.26], [1.69, 8.11, 7.26], [3.79, 9.57, 7.47], [7.59, 9.23, 7.6], [1.48, 0.01, 7.82], [6.12, 0.01, 7.82], [1.92, 6.7, 9.23], [5.67, 6.7, 9.23], [1.8, 1.2, 9.42], [5.79, 1.2, 9.42], [3.79, 8.3, 9.29], [0.0, 5.51, 9.37], [0.0, 2.12, 9.35], [3.8, 0.72, 9.1], [0.0, 8.55, 9.41], [3.8, 5.18, 9.34], [1.58, 10.7, 10.92], [2.26, 2.7, 10.78], [5.34, 2.7, 10.78], [6.01, 10.7, 10.92], [7.59, 4.04, 11.08], [3.8, 9.26, 11.33], [7.59, 9.32, 11.31], [3.79, 4.1, 11.11], [6.01, 8.07, 11.6], [5.35, 5.36, 11.61], [2.24, 5.36, 11.61], [1.58, 8.07, 11.6], [5.69, 1.34, 13.13], [1.9, 1.34, 13.13], [5.69, 6.71, 13.13], [1.9, 6.71, 13.13], [7.59, 2.68, 13.13], [3.8, 10.74, 13.13], [3.8, 7.57, 13.13], [0.0, 5.85, 13.13], [3.8, 3.16, 13.13], [0.0, 10.26, 13.13], [5.35, 5.37, 14.69], [6.03, 8.05, 14.69], [1.56, 8.05, 14.69], [2.24, 5.37, 14.69], [3.8, 9.39, 15.03], [0.0, 4.03, 15.03], [3.8, 4.03, 15.03], [0.0, 9.39, 15.03], [2.24, 2.68, 15.37], [1.56, 10.74, 15.37], [6.03, 10.74, 15.37], [5.35, 2.68, 15.37], [1.9, 6.71, 16.93], [5.69, 6.71, 16.93], [1.9, 1.34, 16.93], [5.69, 1.34, 16.93], [3.8, 8.05, 16.93], [0.0, 5.37, 16.93], [0.0, 2.2, 16.93], [3.8, 0.48, 16.93], [0.0, 8.53, 16.93], [3.8, 4.89, 16.93], [1.56, 0.0, 18.48], [2.24, 2.68, 18.48], [5.35, 2.68, 18.48], [6.03, 0.0, 18.48], [0.0, 4.03, 18.82], [3.8, 9.39, 18.82], [0.0, 9.39, 18.82], [3.8, 4.03, 18.82], [6.03, 8.05, 19.16], [5.35, 5.37, 19.16], [2.24, 5.37, 19.16], [1.56, 8.05, 19.16], [5.66, 1.42, 20.72], [1.92, 1.41, 20.7], [5.71, 6.67, 20.71], [1.88, 6.68, 20.71], [7.6, 2.71, 20.75], [3.78, 0.02, 20.72], [3.79, 7.55, 20.7], [-0.0, 5.85, 20.69], [3.78, 3.19, 20.75], [0.06, 10.28, 20.75], [5.37, 5.39, 22.3], [6.04, 8.1, 22.15], [1.57, 8.06, 22.27], [2.25, 5.36, 22.25], [3.84, 9.21, 22.49], [7.59, 4.06, 22.76], [3.8, 4.12, 22.76], [7.58, 9.33, 22.59], [2.23, 2.71, 23.07], [1.55, 10.68, 23.17], [5.96, 0.0, 22.91], [5.35, 2.72, 22.96], [1.96, 6.73, 24.56], [5.7, 6.59, 24.71], [1.78, 1.35, 24.49], [5.76, 1.28, 24.38], [4.0, 8.18, 24.48], [0.06, 5.48, 24.5], [7.55, 2.21, 24.5], [3.77, 0.94, 24.84], [7.42, 8.46, 24.46], [3.8, 5.1, 24.55], [1.36, 0.39, 26.39], [6.16, 10.67, 25.81], [3.85, 9.69, 26.28], [0.04, 9.33, 26.27], [5.99, 8.11, 26.86], [1.87, 8.43, 26.15], [4.99, 0.71, 50.04], [5.07, 8.7, 50.11], [2.59, 2.4, 50.43], [1.13, 0.76, 47.8], [3.66, 1.65, 47.8], [3.71, 9.66, 47.79], [4.93, 0.75, 45.44], [4.96, 8.78, 45.44], [2.46, 2.5, 45.44], [3.66, 4.33, 43.08], [3.69, 1.63, 43.08], [3.73, 9.65, 43.08], [4.93, 0.75, 40.73], [7.49, 1.63, 40.73], [2.46, 2.5, 40.73], [1.13, 0.75, 38.38], [3.69, 1.63, 38.38], [6.26, 2.5, 38.38], [4.93, 0.75, 36.03], [4.96, 8.78, 36.03], [2.46, 2.5, 36.03], [1.13, 0.75, 33.67], [3.69, 1.63, 33.67], [3.73, 9.65, 33.67], [4.95, 0.79, 31.33], [4.99, 8.77, 31.43], [2.42, 2.48, 31.29], [1.19, 0.87, 28.35], [3.75, 1.67, 29.0], [3.58, 9.71, 29.37], [7.52, 4.29, 50.04], [7.6, 1.54, 50.11], [5.12, 5.98, 50.43], [3.66, 4.33, 47.8], [6.19, 5.23, 47.8], [6.24, 2.51, 47.79], [7.46, 4.33, 45.44], [7.49, 1.63, 45.44], [4.99, 6.07, 45.44], [6.19, 7.91, 43.08], [6.22, 5.2, 43.08], [6.26, 2.5, 43.08], [7.46, 4.33, 40.73], [2.43, 5.2, 40.73], [4.99, 6.07, 40.73], [3.66, 4.33, 38.38], [6.22, 5.2, 38.38], [1.2, 6.07, 38.38], [7.46, 4.33, 36.03], [7.49, 1.63, 36.03], [4.99, 6.07, 36.03], [3.66, 4.33, 33.67], [6.22, 5.2, 33.67], [6.26, 2.5, 33.67], [7.44, 4.38, 31.29], [7.48, 1.67, 31.23], [4.97, 6.1, 31.32], [3.67, 4.35, 29.02], [6.31, 5.18, 29.01], [6.31, 2.48, 28.67], [2.46, 7.87, 50.04], [2.54, 5.12, 50.11], [0.06, 9.56, 50.43], [6.19, 7.91, 47.8], [1.13, 8.81, 47.8], [1.18, 6.08, 47.79], [2.4, 7.91, 45.44], [2.43, 5.2, 45.44], [7.52, 9.65, 45.44], [1.13, 0.75, 43.08], [1.16, 8.78, 43.08], [1.2, 6.07, 43.08], [2.4, 7.91, 40.73], [4.96, 8.78, 40.73], [7.52, 9.65, 40.73], [6.19, 7.91, 38.38], [1.16, 8.78, 38.38], [3.73, 9.65, 38.38], [2.4, 7.91, 36.03], [2.43, 5.2, 36.03], [7.52, 9.65, 36.03], [6.19, 7.91, 33.67], [1.16, 8.78, 33.67], [1.2, 6.07, 33.67], [2.36, 7.86, 31.35], [2.42, 5.18, 31.32], [7.51, 9.73, 31.35], [6.11, 7.93, 28.8], [1.01, 8.9, 29.01], [1.31, 6.12, 28.8]], "largest_force_eV_per_A": 0.04}, "notes_on_the_results": {"warnings": ["La₂Hf₂O₇'s bare levels, and so the dipole, are those of its partly filled plane, and may be far from a real surface's. So may the line-up, where the crystals hardly bond.", "In the slab of ScAuSn, the elements' potentials have shifted from the bulk's by amounts that differ by 0.37 eV, and their mean places its edges.", "Alone, the slab of ScAuSn has states deep in its gap, as a face that isn't fully reconstructed does. Its bare levels, the dipole and the work may therefore be far from a real surface's, and so may the line-up where the crystals hardly bond.", "The joined cell has next to no gap in r²SCAN, so the offsets depend on how the states there are filled."]}, "run_times": ["structure search with the learned potential PET-MAD and D3 (200 atoms): 787 s on 16 vCPUs (AMD EPYC).", "r²SCAN+rVV10 potentials and edges of a bulk crystal in our DFT code, 2 runs (3 to 22 atoms): 4 to 9 s each on 16 vCPUs (AMD EPYC).", "HSE06 band edges of a bulk crystal in our DFT code (22 atoms): 20 s on 60 vCPUs (AMD EPYC).", "HSE06 band edges of a bulk crystal in our DFT code (3 atoms): 10 s on 16 vCPUs (AMD EPYC).", "r²SCAN+rVV10 relaxation of a slab in our DFT code, 3 runs (90 to 200 atoms): 123 to 1,061 s each on 16 vCPUs (Intel Xeon).", "r²SCAN+rVV10 single point of a slab in our DFT code, 3 runs (90 to 200 atoms): 65 to 523 s each on 16 vCPUs (AMD EPYC, Intel Xeon)."]}